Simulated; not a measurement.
{"material": "F-43m CdTe(110) on I4₁/amd GdVO₄(100)", "family": "junctions of semiconductors and insulators", "design": {"substrate": "GdVO4", "film": "CdTe", "fit": 1}, "method": "One abrupt interface between two stoichiometric slabs in vacuum, at 0 K, with the film strained to the substrate. Indices are on the axes of each space group's standard setting. Each crystal was relaxed beforehand in r²SCAN+rVV10 in VASP. The learned potential PET-MAD ranked its faces and endings, and with D3 chose the arrangement, and but for magnetic metals and some other magnets set the film's thinning and inner displacements and each slab's far face, which DFT holds as they are. r²SCAN+rVV10 in our DFT code (PAW, 480 eV, dipole correction) relaxed up to 6 Å on each side of the interface, and the same atoms of each slab alone, for up to three pairs of endings. The values are those of the pair with the highest work of separation less the cost of its two cuts, which is the potential's less what the bare slabs gain in DFT. Band edges are those of the unstrained bulk crystals in HSE06, plus any spin–orbit shift from r²SCAN in VASP, lined up by the atoms' potentials in each slab's middle, and followed to the interface along any field there.", "check_against_measurements": {"summary": "The valence offsets were compared with published measurements on 103 pairs, whatever face was measured, and the conduction offsets on 40, many of them derived from measured gaps. They were 0.91 and 0.93 eV off (root mean square). Half of the valence offsets were within 0.38 eV, but 19 missed by over 1 eV, and the worst by 3.9 eV. Sorted afterwards, those with a face that is said to be made neutral by a partly filled plane, or with a warning of a field, did no better than predicting no change, and those with a gap of over 6 eV were about 1.2 eV off. The work and the dipole are unchecked. About a fifth of the library was added after this comparison: most of its magnets, ordered alloys and semimetals, every crystal of over 24 atoms, and those with Pr, Nd or a noble gas.", "properties": {"valence offset": {"bar": "missed, with a mean error in a change of 0.92 eV, against a bar of 0.35 and 1.76 for predicting no change", "least_change_taken_as_resolved": "0.95 eV"}, "conduction offset": {"bar": "missed, with a mean error in a change of 0.70 eV, against a bar of 0.35 and 1.42 for predicting no change", "least_change_taken_as_resolved": "0.95 eV"}}}, "known_limit": "Where our DFT code holds a lanthanide's 4f shell in the core, it uses pslibrary's PAW files with an added f projector. That projector was set by agreement with VASP, so a repeat in VASP isn't wholly independent. Our DFT code often warns that a k-mesh, which is shifted off Γ, lacks the crystal's symmetry. For 107 bulk crystals with that warning, the HSE06 gaps were within 0.1 eV of VASP's. Its effect on the slabs is untested.", "warnings": ["The 4f electrons of Gd are held in the core, as for a trivalent atom, by pslibrary's PAW files with an added f projector that was set by agreement with VASP.", "Nothing tests how far the two crystals would react in time, or whether this interface could be grown. Other faces, endings or oxygen contents can give very different values."], "substrate": {"formula": "GdVO4", "space_group": "I4_1/amd", "lattice_lengths_A": [7.159, 7.159, 6.317], "face": "(100)", "cells_in_the_ending": 1, "outer_planes_before_relaxing": "O₂, Gd₂V₂O₄ at 1.3 Å, O₂ at 2.6 Å", "on_the_relaxed_bare_face": "each element's outermost atom lies at a depth of 0.0 Å for O, 1.2 Å for V and 1.3 Å for Gd", "hse06_gap_eV": 4.46, "r2scan_rvv10_gap_without_spin_orbit_coupling_eV": 3.31, "spin_orbit_coupling_included": true, "bare_ionisation_energy_eV": 8.59, "bare_electron_affinity_eV": 4.13}, "film": {"formula": "CdTe", "space_group": "F-43m", "lattice_lengths_A": [6.527, 6.527, 6.527], "face": "(110)", "cells_in_the_ending": 1, "outer_planes_before_relaxing": "CdTe, CdTe at 2.3 Å", "on_the_relaxed_bare_face": "each element's outermost atom lies at a depth of 0.0 Å for Te and 0.8 Å for Cd", "note": "The lattice lengths are the unstrained crystal's, and the bare levels the strained film's.", "hse06_gap_eV": 1.29, "r2scan_rvv10_gap_without_spin_orbit_coupling_eV": 1.17, "spin_orbit_coupling_included": true, "bare_ionisation_energy_eV": 5.44, "bare_electron_affinity_eV": 4.15}, "fit": "3 cells of CdTe(110) on 2 of GdVO₄(100), with [001] along [001], in 90.4 Å² and 204 atoms; the film is strained by +3.4% and −3.2% in the plane and +0.5% along its normal", "values": {"valence_offset_eV": 3.31, "conduction_offset_eV": 0.14, "work_of_separation_J_per_m2": 0.54, "shortest_distance_across_A": 2.37, "interface_dipole_eV": 0.16, "alignment": "between types I and II, as the two conduction edges are nearly level"}, "standard_errors": {}, "definitions": {"valence_offset_eV": "The film's valence edge less the substrate's.", "conduction_offset_eV": "The film's conduction edge less the substrate's.", "work_of_separation_J_per_m2": "The energy to part the interface into two relaxed slabs, with the film still strained.", "shortest_distance_across_A": "The shortest distance between an atom of the substrate and one of the film.", "interface_dipole_eV": "How far joining raises the film's levels against the substrate's, from where a common vacuum level puts them."}, "search": ["the learned potential PET-MAD, with D3's dispersion, relaxed 32 placings, and has a work of separation of 0.57 J/m² for this one", "GdVO₄ ends, before relaxing and in one cell of its face, in O₂, Gd₂V₂O₄ at 1.3 Å, O₂ at 2.6 Å", "CdTe ends, before relaxing and in one cell of its face, in CdTe, CdTe at 2.3 Å", "the potential has no spin, and was given Y in place of Gd"], "other_endings": [], "bonding": "shortest distance across 2.37 Å (Cd–O, the film's atom first); contacts within 1.17 times their covalent radii and 0.7 Å of both atoms' shortest: Cd–O 3.3 per nm² at 2.37 Å, Te–Gd 3.3 per nm² at 3.34–3.38 Å", "structure": {"cell_A": [[6.317, 0.0, 0.0], [0.0, 14.318, 0.0], [0.0, 0.0, 57.6]], "symbols": "O O Gd Gd V V O O O O O O O O Gd Gd V V O O O O O O O O Gd Gd V V O O O O O O O O Gd Gd V V O O O O O O O O Gd Gd V V O O O O O O O O Gd Gd V V O O O O O O O O Gd Gd V V O O O O O O O O Gd Gd V V O O O O O O O O Gd Gd V V O O O O O O O O Gd Gd V V O O O O O O O O Gd Gd V V O O O O O O O O Gd Gd V V O O O O O O Cd Te Cd Te Cd Te Cd Te Cd Te Cd Te Cd Te Cd Te Cd Te Cd Te Cd Te Cd Te Cd Te Cd Te Cd Te Cd Te Cd Te Cd Te Cd Te Cd Te Cd Te Cd Te Cd Te Cd Te Cd Te Cd Te Cd Te Cd Te Cd Te Cd Te", "substrate_atoms": 144, "positions_from_the_learned_potential_A": [[5.16, 3.58, 7.22], [5.9, 0.0, 7.22], [1.53, 14.31, 8.53], [3.21, 3.58, 8.53], [0.0, 3.58, 8.4], [4.74, 14.32, 8.4], [1.14, 2.27, 8.35], [3.6, 1.3, 8.35], [1.14, 4.88, 8.34], [3.6, 5.85, 8.34], [5.81, 14.31, 9.77], [5.25, 3.58, 9.77], [2.05, 14.31, 10.7], [2.69, 3.58, 10.7], [4.74, 3.58, 11.99], [6.31, 14.32, 11.99], [3.17, 14.32, 12.0], [1.57, 3.58, 12.0], [4.25, 5.84, 12.02], [0.48, 4.89, 12.01], [4.25, 1.31, 12.01], [0.49, 2.26, 12.01], [2.67, 3.58, 13.3], [2.07, 7.16, 13.3], [5.22, 3.58, 14.25], [5.83, 0.0, 14.25], [1.58, 0.0, 15.57], [3.16, 3.58, 15.57], [0.0, 3.58, 15.57], [4.74, 0.0, 15.57], [1.09, 2.26, 15.57], [3.65, 1.32, 15.57], [1.09, 4.9, 15.57], [3.65, 5.84, 15.57], [5.83, 0.0, 16.88], [5.22, 3.58, 16.88], [2.07, 0.0, 17.83], [2.67, 3.58, 17.83], [4.74, 3.58, 19.15], [0.0, 0.0, 19.15], [3.16, 0.0, 19.15], [1.58, 3.58, 19.15], [4.25, 5.84, 19.15], [0.49, 4.9, 19.15], [4.25, 1.32, 19.15], [0.49, 2.26, 19.15], [2.67, 3.58, 20.46], [2.07, 7.16, 20.46], [5.22, 3.58, 21.41], [5.83, 0.0, 21.41], [1.58, 0.0, 22.67], [3.16, 3.59, 22.69], [0.01, 3.58, 22.7], [4.74, 0.0, 22.71], [1.1, 2.27, 22.71], [3.65, 1.31, 22.72], [1.09, 4.89, 22.71], [3.64, 5.85, 22.71], [5.86, 0.0, 24.02], [5.21, 3.57, 24.01], [2.05, 0.0, 24.94], [2.67, 3.6, 24.96], [4.73, 3.59, 26.18], [0.07, 0.0, 26.17], [3.2, 0.01, 26.2], [1.58, 3.62, 26.29], [4.25, 5.84, 26.25], [0.42, 4.88, 26.3], [4.31, 1.31, 26.2], [0.54, 2.26, 26.28], [2.7, 3.72, 27.56], [2.04, 7.17, 27.49], [5.16, 10.73, 7.22], [5.9, 7.16, 7.22], [1.53, 7.16, 8.53], [3.21, 10.73, 8.53], [0.0, 10.74, 8.4], [4.74, 7.16, 8.4], [1.14, 9.43, 8.35], [3.6, 8.46, 8.35], [1.14, 12.04, 8.34], [3.6, 13.01, 8.34], [5.81, 7.15, 9.77], [5.25, 10.74, 9.77], [2.05, 7.15, 10.7], [2.69, 10.74, 10.7], [4.74, 10.74, 11.99], [6.31, 7.16, 11.99], [3.17, 7.16, 12.0], [1.57, 10.74, 12.0], [4.25, 13.0, 12.02], [0.48, 12.05, 12.01], [4.25, 8.47, 12.01], [0.49, 9.42, 12.01], [2.67, 10.74, 13.3], [2.07, 14.32, 13.3], [5.22, 10.74, 14.25], [5.83, 7.16, 14.25], [1.58, 7.16, 15.57], [3.16, 10.74, 15.57], [0.0, 10.74, 15.57], [4.74, 7.16, 15.57], [1.09, 9.42, 15.57], [3.65, 8.47, 15.57], [1.09, 12.05, 15.57], [3.65, 13.0, 15.57], [5.83, 7.16, 16.88], [5.22, 10.74, 16.88], [2.07, 7.16, 17.83], [2.67, 10.74, 17.83], [4.74, 10.74, 19.15], [0.0, 7.16, 19.15], [3.16, 7.16, 19.15], [1.58, 10.74, 19.15], [4.25, 13.0, 19.15], [0.49, 12.05, 19.15], [4.25, 8.47, 19.15], [0.49, 9.42, 19.15], [2.67, 10.74, 20.46], [2.07, 14.32, 20.46], [5.22, 10.74, 21.41], [5.83, 7.16, 21.41], [1.57, 7.16, 22.69], [3.16, 10.73, 22.69], [0.01, 10.75, 22.7], [4.72, 7.16, 22.71], [1.09, 9.43, 22.72], [3.63, 8.48, 22.71], [1.1, 12.06, 22.7], [3.65, 13.01, 22.72], [5.83, 7.16, 24.02], [5.21, 10.76, 24.01], [2.02, 7.16, 24.92], [2.67, 10.72, 24.96], [4.73, 10.74, 26.18], [0.01, 7.16, 26.22], [3.14, 7.16, 26.23], [1.58, 10.71, 26.29], [4.31, 13.02, 26.21], [0.53, 12.07, 26.28], [4.25, 8.49, 26.24], [0.42, 9.45, 26.3], [2.7, 10.61, 27.56], [2.18, 0.01, 27.56], [0.79, 7.17, 49.61], [2.02, 4.79, 50.38], [3.41, 4.78, 47.95], [4.97, 7.17, 47.83], [0.32, 7.16, 45.55], [1.86, 4.77, 45.55], [3.48, 4.77, 43.23], [5.02, 7.16, 43.23], [0.32, 7.16, 40.91], [1.86, 4.77, 40.91], [3.48, 4.77, 38.59], [5.02, 7.16, 38.59], [0.32, 7.16, 36.27], [1.86, 4.77, 36.27], [3.48, 4.77, 33.95], [5.02, 7.16, 33.95], [0.29, 7.16, 31.58], [1.84, 4.79, 31.65], [3.57, 4.74, 29.45], [5.05, 7.17, 29.3], [0.79, 11.95, 49.61], [2.02, 9.56, 50.38], [3.41, 9.56, 47.95], [4.97, 11.94, 47.83], [0.32, 11.93, 45.55], [1.86, 9.54, 45.55], [3.48, 9.54, 43.23], [5.02, 11.93, 43.23], [0.32, 11.93, 40.91], [1.86, 9.54, 40.91], [3.48, 9.54, 38.59], [5.02, 11.93, 38.59], [0.32, 11.93, 36.27], [1.86, 9.54, 36.27], [3.48, 9.54, 33.95], [5.02, 11.93, 33.95], [0.31, 11.92, 31.6], [1.84, 9.54, 31.65], [3.57, 9.59, 29.45], [5.11, 11.99, 29.29], [0.79, 2.4, 49.61], [2.02, 0.01, 50.38], [3.41, 0.01, 47.95], [4.97, 2.4, 47.83], [0.32, 2.38, 45.55], [1.86, 14.32, 45.55], [3.48, 14.32, 43.23], [5.02, 2.38, 43.23], [0.32, 2.38, 40.91], [1.86, 14.32, 40.91], [3.48, 14.32, 38.59], [5.02, 2.38, 38.59], [0.32, 2.38, 36.27], [1.86, 14.32, 36.27], [3.48, 14.32, 33.95], [5.02, 2.38, 33.95], [0.31, 2.41, 31.6], [1.81, 0.01, 31.7], [3.49, 0.01, 29.49], [5.11, 2.34, 29.29]], "relaxed_positions_A": [[5.16, 3.58, 7.22], [5.9, 0.0, 7.22], [1.53, 14.31, 8.53], [3.21, 3.58, 8.53], [0.0, 3.58, 8.4], [4.74, 14.32, 8.4], [1.14, 2.27, 8.35], [3.6, 1.3, 8.35], [1.14, 4.88, 8.34], [3.6, 5.85, 8.34], [5.81, 14.31, 9.77], [5.25, 3.58, 9.77], [2.05, 14.31, 10.7], [2.69, 3.58, 10.7], [4.74, 3.58, 11.99], [6.31, 14.32, 11.99], [3.17, 14.32, 12.0], [1.57, 3.58, 12.0], [4.25, 5.84, 12.02], [0.48, 4.89, 12.01], [4.25, 1.31, 12.01], [0.49, 2.26, 12.01], [2.67, 3.58, 13.3], [2.07, 7.16, 13.3], [5.22, 3.58, 14.25], [5.83, 0.0, 14.25], [1.58, 0.0, 15.57], [3.16, 3.58, 15.57], [0.0, 3.58, 15.57], [4.74, 0.0, 15.57], [1.09, 2.26, 15.57], [3.65, 1.32, 15.57], [1.09, 4.9, 15.57], [3.65, 5.84, 15.57], [5.83, 0.0, 16.88], [5.22, 3.58, 16.88], [2.07, 0.0, 17.83], [2.67, 3.58, 17.83], [4.74, 3.58, 19.15], [0.0, 0.0, 19.15], [3.16, 0.0, 19.15], [1.58, 3.58, 19.15], [4.25, 5.84, 19.15], [0.49, 4.9, 19.15], [4.25, 1.32, 19.15], [0.49, 2.26, 19.15], [2.67, 3.58, 20.46], [2.07, 7.16, 20.46], [5.22, 3.58, 21.41], [5.83, 0.0, 21.41], [1.59, 0.0, 22.72], [3.15, 3.58, 22.73], [-0.0, 3.57, 22.72], [4.75, 0.0, 22.73], [1.09, 2.27, 22.71], [3.66, 1.31, 22.73], [1.08, 4.89, 22.72], [3.64, 5.85, 22.72], [5.85, 0.0, 24.04], [5.22, 3.56, 24.03], [2.04, 0.0, 24.99], [2.68, 3.6, 25.0], [4.74, 3.58, 26.25], [0.05, 0.0, 26.27], [3.19, 0.0, 26.25], [1.6, 3.62, 26.34], [4.25, 5.84, 26.28], [0.44, 4.88, 26.35], [4.3, 1.3, 26.24], [0.55, 2.26, 26.31], [2.71, 3.71, 27.62], [2.04, 7.16, 27.55], [5.16, 10.73, 7.22], [5.9, 7.16, 7.22], [1.53, 7.16, 8.53], [3.21, 10.73, 8.53], [0.0, 10.74, 8.4], [4.74, 7.16, 8.4], [1.14, 9.43, 8.35], [3.6, 8.46, 8.35], [1.14, 12.04, 8.34], [3.6, 13.01, 8.34], [5.81, 7.15, 9.77], [5.25, 10.74, 9.77], [2.05, 7.15, 10.7], [2.69, 10.74, 10.7], [4.74, 10.74, 11.99], [6.31, 7.16, 11.99], [3.17, 7.16, 12.0], [1.57, 10.74, 12.0], [4.25, 13.0, 12.02], [0.48, 12.05, 12.01], [4.25, 8.47, 12.01], [0.49, 9.42, 12.01], [2.67, 10.74, 13.3], [2.07, 14.32, 13.3], [5.22, 10.74, 14.25], [5.83, 7.16, 14.25], [1.58, 7.16, 15.57], [3.16, 10.74, 15.57], [0.0, 10.74, 15.57], [4.74, 7.16, 15.57], [1.09, 9.42, 15.57], [3.65, 8.47, 15.57], [1.09, 12.05, 15.57], [3.65, 13.0, 15.57], [5.83, 7.16, 16.88], [5.22, 10.74, 16.88], [2.07, 7.16, 17.83], [2.67, 10.74, 17.83], [4.74, 10.74, 19.15], [0.0, 7.16, 19.15], [3.16, 7.16, 19.15], [1.58, 10.74, 19.15], [4.25, 13.0, 19.15], [0.49, 12.05, 19.15], [4.25, 8.47, 19.15], [0.49, 9.42, 19.15], [2.67, 10.74, 20.46], [2.07, 14.32, 20.46], [5.22, 10.74, 21.41], [5.83, 7.16, 21.41], [1.57, 7.16, 22.72], [3.15, 10.73, 22.73], [-0.0, 10.75, 22.72], [4.73, 7.16, 22.72], [1.08, 9.43, 22.72], [3.64, 8.47, 22.72], [1.09, 12.05, 22.71], [3.66, 13.01, 22.73], [5.82, 7.16, 24.03], [5.22, 10.76, 24.03], [2.03, 7.16, 24.97], [2.68, 10.72, 25.0], [4.74, 10.74, 26.25], [-0.0, 7.16, 26.29], [3.13, 7.16, 26.29], [1.6, 10.71, 26.34], [4.3, 13.02, 26.24], [0.55, 12.06, 26.31], [4.25, 8.48, 26.28], [0.44, 9.44, 26.35], [2.71, 10.62, 27.62], [2.18, 0.0, 27.62], [0.77, 7.18, 49.71], [1.99, 4.79, 50.49], [3.39, 4.79, 48.05], [4.94, 7.18, 47.94], [0.29, 7.16, 45.66], [1.84, 4.78, 45.66], [3.45, 4.78, 43.34], [4.99, 7.16, 43.34], [0.29, 7.16, 41.02], [1.84, 4.78, 41.02], [3.45, 4.78, 38.7], [4.99, 7.16, 38.7], [0.29, 7.16, 36.38], [1.84, 4.78, 36.38], [3.45, 4.78, 34.06], [4.99, 7.16, 34.06], [0.26, 7.16, 31.7], [1.82, 4.78, 31.74], [3.58, 4.72, 29.58], [5.05, 7.16, 29.38], [0.77, 11.95, 49.71], [1.99, 9.57, 50.49], [3.39, 9.56, 48.05], [4.94, 11.95, 47.94], [0.29, 11.94, 45.66], [1.84, 9.55, 45.66], [3.45, 9.55, 43.34], [4.99, 11.94, 43.34], [0.29, 11.94, 41.02], [1.84, 9.55, 41.02], [3.45, 9.55, 38.7], [4.99, 11.94, 38.7], [0.29, 11.94, 36.38], [1.84, 9.55, 36.38], [3.45, 9.55, 34.06], [4.99, 11.94, 34.06], [0.29, 11.92, 31.74], [1.82, 9.54, 31.74], [3.58, 9.61, 29.58], [5.14, 12.0, 29.37], [0.77, 2.41, 49.71], [1.99, 0.02, 50.49], [3.39, 0.02, 48.05], [4.94, 2.4, 47.94], [0.29, 2.39, 45.66], [1.84, 14.32, 45.66], [3.45, 14.32, 43.34], [4.99, 2.39, 43.34], [0.29, 2.39, 41.02], [1.84, 14.32, 41.02], [3.45, 14.32, 38.7], [4.99, 2.39, 38.7], [0.29, 2.39, 36.38], [1.84, 14.32, 36.38], [3.45, 14.32, 34.06], [4.99, 2.39, 34.06], [0.29, 2.41, 31.74], [1.79, 0.0, 31.79], [3.49, 0.0, 29.59], [5.14, 2.32, 29.37]], "largest_force_eV_per_A": 0.075}, "run_times": ["structure search with the learned potential PET-MAD and D3 (204 atoms): 413 s on 16 vCPUs (AMD EPYC).", "r²SCAN+rVV10 potentials and edges of a bulk crystal in our DFT code (12 atoms): 6 s on 16 vCPUs (AMD EPYC).", "HSE06 band edges of a bulk crystal in our DFT code (12 atoms): 31 s on 16 vCPUs (AMD EPYC).", "r²SCAN+rVV10 potentials and edges of a bulk crystal in our DFT code (2 atoms): 4 s on 16 vCPUs (AMD EPYC).", "HSE06 band edges of a bulk crystal in our DFT code (2 atoms): 9 s on 16 vCPUs (AMD EPYC).", "r²SCAN+rVV10 relaxation of a slab in our DFT code, 2 runs (204 atoms): 4,626 to 4,984 s each on 60 vCPUs (Intel Xeon).", "r²SCAN+rVV10 single point of a slab in our DFT code (204 atoms): 1,158 s on 60 vCPUs (Intel Xeon).", "r²SCAN+rVV10 relaxation of a slab in our DFT code (144 atoms): 1,633 s on 16 vCPUs (Intel Xeon).", "r²SCAN+rVV10 single point of a slab in our DFT code (144 atoms): 350 s on 16 vCPUs (AMD EPYC).", "r²SCAN+rVV10 relaxation of a slab in our DFT code (60 atoms): 70 s on 16 vCPUs (Intel Xeon).", "r²SCAN+rVV10 single point of a slab in our DFT code (60 atoms): 59 s on 16 vCPUs (Intel Xeon)."]}